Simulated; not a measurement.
{"material": "amorphous Si₅₉Al₄₁ oxynitride with 39% N", "family": "silicate, aluminate and oxynitride glasses", "design": {"Al": 41, "Mg": 0, "Sr": 0, "La": 0, "Y": 0, "Sc": 0, "Ta": 0, "Ti": 0, "nitrogen": 39}, "nominal_atomic_percent": {"Si": 23.58, "Al": 16.39, "O": 36.62, "N": 23.41}, "method": "One small cell of this glass, which a learned potential quenched from the melt. r²SCAN in the DFT code relaxed the atoms without spin, in a cell whose volume the potential had set, and HSE06 was run on the result. A gap lies between a cell's highest filled and lowest empty levels at Γ, so tail and defect states count. The formation energy is from the elements' crystals and O₂ and N₂ molecules, with no correction. The quench is many orders of magnitude faster than any real melt's, and the glass has no hydrogen or pores, so a deposited film may be denser or lighter. This composition may crystallise, unmix or lose nitrogen when it is really melted.", "check_against_measurements": "None of these values has been checked against measurements.", "atoms_in_the_cell": {"Al": 14, "N": 18, "O": 30, "Si": 18}, "shows_crystalline_order": false, "formation_energy_ev_per_atom": -2.225, "r2scan_gap_ev": 3.31, "hse06_gap_ev": 4.226, "relaxation": {"converged": true, "steps": 5, "energy_change_ev": -0.104, "largest_force_left_ev_per_angstrom": 0.023}, "structure_from_the_learned_potential": {"cubic_cell_side_angstrom": 9.844, "positions_angstrom": {"Al": [[7.165, 0.783, 7.28], [9.428, 9.051, 9.164], [3.269, 4.749, 5.81], [4.386, 5.649, 8.821], [5.573, 4.482, 3.661], [6.766, 6.118, 1.045], [9.64, 7.625, 6.571], [8.286, 6.364, 3.119], [3.325, 1.939, 4.455], [4.332, 4.038, 1.197], [9.195, 4.029, 0.979], [6.808, 4.496, 8.322], [7.397, 9.265, 2.102], [3.826, 9.028, 4.813]], "N": [[6.164, 0.512, 1.346], [0.063, 6.565, 3.885], [4.663, 0.931, 3.593], [6.531, 3.007, 4.317], [8.314, 2.203, 6.551], [1.851, 4.802, 4.629], [1.116, 4.384, 1.722], [6.271, 9.072, 8.191], [0.062, 5.787, 6.663], [8.678, 7.433, 8.327], [4.035, 1.06, 8.131], [7.658, 0.372, 3.65], [3.517, 2.986, 6.042], [6.223, 6.267, 9.097], [3.516, 8.045, 9.026], [1.864, 7.283, 1.646], [5.1, 3.919, 8.849], [4.306, 2.256, 0.859]], "O": [[5.232, 8.027, 4.434], [6.876, 5.912, 4.101], [3.469, 9.547, 1.454], [8.584, 4.602, 8.992], [3.309, 5.337, 0.397], [3.297, 5.955, 7.32], [4.738, 5.464, 5.038], [0.121, 9.009, 3.114], [8.287, 2.55, 0.9], [7.331, 7.528, 2.023], [6.491, 6.959, 6.558], [8.949, 4.192, 4.709], [7.006, 4.437, 6.627], [3.731, 4.097, 2.923], [1.991, 2.325, 3.407], [6.091, 0.747, 5.875], [3.961, 8.465, 6.691], [8.275, 5.338, 1.656], [5.7, 4.98, 1.875], [2.428, 8.145, 4.202], [0.931, 5.902, 9.317], [1.176, 9.208, 9.772], [1.38, 8.12, 7.115], [2.964, 0.582, 5.611], [0.235, 0.749, 5.228], [1.345, 1.771, 7.364], [8.368, 9.785, 0.538], [6.603, 1.758, 8.874], [8.665, 8.495, 5.469], [9.026, 0.253, 7.778]], "Si": [[1.756, 5.739, 0.892], [9.742, 1.355, 6.703], [2.034, 3.916, 3.159], [5.847, 6.728, 5.111], [7.376, 1.303, 0.482], [2.942, 1.662, 6.888], [6.901, 7.505, 8.048], [4.589, 9.241, 8.111], [4.588, 0.863, 1.832], [9.499, 5.821, 8.296], [2.808, 7.564, 7.505], [6.299, 1.271, 4.33], [1.202, 7.721, 3.253], [0.288, 5.287, 5.041], [9.073, 9.631, 4.374], [7.712, 3.446, 5.551], [4.889, 2.249, 9.093], [2.496, 8.568, 0.583]]}}, "structure_relaxed_by_dft": {"cubic_cell_side_angstrom": 9.844, "positions_angstrom": {"Al": [[7.169, 0.793, 7.254], [9.425, 9.074, 9.153], [3.276, 4.736, 5.817], [4.379, 5.658, 8.825], [5.583, 4.494, 3.665], [6.784, 6.125, 1.06], [9.626, 7.617, 6.55], [8.303, 6.367, 3.148], [3.325, 1.935, 4.454], [4.336, 4.035, 1.207], [9.183, 4.005, 1.024], [6.809, 4.496, 8.323], [7.428, 9.274, 2.114], [3.845, 9.046, 4.785]], "N": [[6.144, 0.443, 1.319], [0.077, 6.572, 3.918], [4.668, 0.93, 3.585], [6.514, 3.012, 4.335], [8.309, 2.189, 6.52], [1.855, 4.771, 4.648], [1.111, 4.39, 1.743], [6.279, 9.084, 8.187], [0.031, 5.777, 6.667], [8.681, 7.437, 8.328], [4.047, 1.059, 8.126], [7.655, 0.391, 3.653], [3.523, 2.975, 6.034], [6.225, 6.277, 9.103], [3.51, 8.054, 9.033], [1.85, 7.287, 1.645], [5.099, 3.933, 8.842], [4.34, 2.256, 0.86]], "O": [[5.235, 8.029, 4.417], [6.872, 5.927, 4.108], [3.438, 9.565, 1.446], [8.579, 4.604, 9.02], [3.3, 5.328, 0.398], [3.288, 5.958, 7.332], [4.736, 5.47, 5.041], [0.101, 8.994, 3.1], [8.221, 2.564, 0.941], [7.37, 7.531, 2.034], [6.485, 6.981, 6.56], [8.953, 4.186, 4.703], [7.035, 4.444, 6.637], [3.732, 4.079, 2.926], [1.986, 2.312, 3.407], [6.082, 0.741, 5.868], [3.98, 8.461, 6.696], [8.273, 5.325, 1.698], [5.696, 4.991, 1.868], [2.44, 8.165, 4.173], [0.931, 5.889, 9.315], [1.178, 9.201, 9.75], [1.389, 8.09, 7.078], [2.972, 0.577, 5.602], [0.252, 0.726, 5.224], [1.349, 1.769, 7.352], [8.386, 9.827, 0.54], [6.601, 1.782, 8.871], [8.653, 8.493, 5.453], [9.025, 0.241, 7.749]], "Si": [[1.742, 5.742, 0.902], [9.749, 1.35, 6.684], [2.043, 3.898, 3.173], [5.836, 6.737, 5.112], [7.338, 1.3, 0.485], [2.942, 1.651, 6.875], [6.904, 7.513, 8.053], [4.595, 9.243, 8.11], [4.588, 0.851, 1.831], [9.492, 5.809, 8.301], [2.817, 7.575, 7.499], [6.292, 1.278, 4.334], [1.196, 7.726, 3.258], [0.3, 5.27, 5.049], [9.071, 9.638, 4.366], [7.712, 3.453, 5.541], [4.894, 2.256, 9.091], [2.487, 8.574, 0.585]]}}, "run_times": ["a learned potential's quench at 7 K/ps in LAMMPS, 4 melts to a run, 4 runs (398 to 400 atoms): 4,247 to 4,650 s each on 4 vCPUs (AMD EPYC).", "a learned potential's quench of 6 small cells in LAMMPS (80 atoms): 249 s on 4 vCPUs (AMD EPYC).", "r²SCAN relaxation, 6 runs (80 atoms): 14 to 29 s each on 16 vCPUs (AMD EPYC, Intel Xeon).", "r²SCAN single point, 6 runs (80 atoms): 6 to 13 s each on 16 vCPUs (Intel Xeon).", "HSE06 single point, 6 runs (80 atoms): 20 to 26 s each on 16 vCPUs (Intel Xeon)."]}